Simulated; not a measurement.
{"formula": "Ta4Ni3Te16", "space_group": "C2/m", "property": "plasma frequency and Fermi velocity", "method": {"name": "r²SCAN+rVV10", "program": "The DFT code and BoltzTraP2 26.3.1", "known_error": "In our tests on 28 metals, its plasma frequencies missed the measured ones by 13% in the median and were mostly too high, most of all in the magnets Fe and FeSn, at 1.7 and 2.6 times the measured."}, "notes": ["BoltzTraP2 interpolated the bands from 787 irreducible k-points. The sums over the Fermi surface are at 300 K, without spin–orbit coupling. The plasma frequency is Drude's, unscreened. All electrons are taken to have one mean free path λ, which isn't calculated. Correlations that make electrons heavier are left out."], "caution": "Some of these results are doubtful; see the notes after them.", "structure": {"cell": {"a": 21.244, "b": 3.705, "c": 17.719, "beta": 118.95}, "sites": [["Ni", "2a", 0, 0, 0], ["Ni", "4i", 0.166, 0, 0.6794], ["Ta", "4i", 0.2967, 0, 0.4212], ["Ta", "4i", 0.4192, 0, 0.1483], ["Te", "4i", 0.0201, 0, 0.2643], ["Te", "4i", 0.0946, 0, 0.5134], ["Te", "4i", 0.1207, 0, 0.9879], ["Te", "4i", 0.1899, 0, 0.8795], ["Te", "4i", 0.2397, 0, 0.2504], ["Te", "4i", 0.3091, 0, 0.5927], ["Te", "4i", 0.417, 0, 0.3132], ["Te", "4i", 0.4584, 0, 0.8879]], "relaxed_in": "r²SCAN+rVV10", "starting_structure": "a guess, made by putting other elements into another crystal's structure, and relaxing or resizing it with learned potentials"}, "values": {"plasma_frequency_eV": 1.8, "rms_fermi_velocity_1e5_m_per_s": 3.94, "resistivity_times_mean_free_path_1e-16_ohm_m2": 66.0, "lowest_plasma_frequency_eV": 0.51, "highest_plasma_frequency_eV": 2.96, "resistivity_times_mean_free_path_along_best_axis_1e-16_ohm_m2": 26.1, "resistivity_times_mean_free_path_along_worst_axis_1e-16_ohm_m2": 507}, "ground_state": {"method": "r²SCAN+rVV10", "program": "dft", "energy_above_hull_meV_per_atom": 17, "magnetic_order": "none"}, "notes_on_the_results": {"notes": ["The plasma frequency is 2.96 eV along b, 0.85 at 11° from [10−1] and 0.51 along [101], with a root mean square of 1.80. On their own k-mesh, these sums have 0.21 states per eV and atom at the Fermi level.", "The resistivity times λ is 26.1 × 10⁻¹⁶ Ω m² along b, 192 at 12° from [10−1] and 507 along [101], with a harmonic mean of 66.0.", "Its free electrons move almost only along one direction. Such a metal often opens a gap by a Peierls distortion, which needs a larger cell or less symmetry than the relaxation allows."]}, "run_times": {"this_property": ["r²SCAN+rVV10 single point with band energies, 8 runs (23 atoms, 90 k-points): from 44 s (bands at 56 k-points) to 5.0 min (bands at 320 k-points) on 16 vCPUs, summing to 15 min.", "BoltzTraP2, band interpolation and Boltzmann transport, 4 runs (23 atoms): from 2 s (9 bands, 56 irreducible k-points) to 3 s (10 bands, 787 irreducible k-points) on 4 vCPUs (AMD EPYC), summing to 9 s.", "Together these used 4.0 vCPU-hours."]}}